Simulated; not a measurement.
{"series": "Ideal strengths of D0₂₂ NbAl3", "what_changes": "the load", "about": "These values are gathered from the members' own records, and the series may have further members that aren't given here. A pair of members is compared in the methods that have both. The methods disagree on it if two put it in opposite orders, each by more than any stated margin, and it's otherwise too close to tell if one is within that margin. Signs are counted likewise. A percentage is null where the mean size is within the margin. Agreement between methods doesn't show that they're right.", "quantities": [{"quantity": "the peak stress, in GPa", "methods_and_checks": [{"for": ["tension along [0 0 1]", "tension along [1 0 0]", "tension along [1 0 1]", "tension along [1 1 0]", "tension along [1 1 1]"], "about": "The ideal strength is the first peak of the true stress against the engineering strain, along a path that keeps the cell's periodicity and the symmetry that the load leaves. It is an upper bound for a crystal with no defects, and real ones usually fail far below it. Each functional followed its own path in VASP 6.6.1 (a patched build). On the cases calculated so far, the main method missed its check against published measurements, most of them taken from abstracts or at second hand: the limit in tension should be at least the strength of the best whiskers, nanowires and sheets, and was 2.4 times that at the median of 31 axes. But it was over 10% below in 5, mostly fcc metals along [1 1 0], whose measurements are themselves doubtful. Over all, the order was right in 84% of the pairs whose measurements differ by over 30%."}, {"for": ["compression along [0 0 1]", "compression along [1 0 0]", "compression along [1 1 0]", "uniaxial strain normal to (0 0 1)", "uniaxial strain normal to (1 0 0)", "uniaxial strain normal to (1 1 0)", "biaxial tension in (0 0 1)", "biaxial tension in (1 0 0)", "biaxial tension in (1 1 0)", "hydrostatic tension"], "about": "The ideal strength is the first peak of the true stress against the engineering strain, along a path that keeps the cell's periodicity and the symmetry that the load leaves. It is an upper bound for a crystal with no defects, and real ones usually fail far below it. Each functional followed its own path in VASP 6.6.1 (a patched build). Values of this sort haven't been checked against measurements."}, {"for": ["shear on (0 0 1) along [0 1 0]", "shear on (0 0 1) along [1 1 0]", "shear on (0 1 0) along [1 0 0]", "shear on (1 1 0) along [1 -1 0]", "shear on (1 1 0) along [1 -1 1]"], "about": "The ideal strength is the first peak of the true stress against the engineering strain, along a path that keeps the cell's periodicity and the symmetry that the load leaves. It is an upper bound for a crystal with no defects, and real ones usually fail far below it. Each functional followed its own path in VASP 6.6.1 (a patched build). On the cases calculated so far, the main method missed its check against published measurements, most of them taken from abstracts or at second hand: a crystal's lowest limit in shear differed from the stress at an indenter's first pop-in by 38% (1.9 GPa) at the median of 22 crystals, and was the higher in 12, and the order was right in 83% of the pairs whose measurements differ by over 30%."}], "members": [{"member": "tension along [0 0 1]", "note": "In r²SCAN the path becomes unstable at about 16.3% strain and 29.5 GPa, which is 90% of its highest stress, by a soft phonon at q = (0.5, 0.5, 0). Beyond that the crystal would leave this path. It may fail there, or turn into a less symmetric form that carries more, which wasn't followed.", "r2SCAN": 32.7, "PBEsol": 31.5, "RPBE": 28.2}, {"member": "tension along [1 0 0]", "note": "In r²SCAN the path becomes unstable at about 14.5% strain and 24.4 GPa, which is 98% of its highest stress, by a soft phonon at q = (0.5, 0.5, 0). Beyond that the crystal would leave this path. It may fail there, or turn into a less symmetric form that carries more, which wasn't followed.", "r2SCAN": 24.8, "PBEsol": 21.8, "RPBE": 20.6}, {"member": "tension along [1 0 1]", "r2SCAN": 23.0, "PBEsol": 21.1, "RPBE": 19.3}, {"member": "tension along [1 1 0]", "r2SCAN": 27.1, "PBEsol": 25.8, "RPBE": 23.2}, {"member": "tension along [1 1 1]", "note": "In r²SCAN the path becomes unstable at about 14.3% strain and 22.7 GPa, which is 96% of its highest stress, by a soft phonon at q = (0.5, -0.5, 0). Beyond that the crystal would leave this path. It may fail there, or turn into a less symmetric form that carries more, which wasn't followed.", "r2SCAN": 23.6, "PBEsol": 22.5, "RPBE": 20.1}, {"member": "compression along [0 0 1]", "r2SCAN": 35.8, "PBEsol": 34.1, "RPBE": 32.6}, {"member": "compression along [1 0 0]", "note": "In r²SCAN the path becomes unstable at about 11.2% strain and 23.2 GPa, which is 97% of its highest stress, by a soft phonon at q = (0.5, 0.5, 0). Beyond that the crystal would leave this path. It may fail there, or turn into a less symmetric form that carries more, which wasn't followed.", "r2SCAN": 24.0, "PBEsol": 22.0, "RPBE": 20.8}, {"member": "compression along [1 1 0]", "note": "In r²SCAN the path becomes unstable at about 12.3% strain and 67.0 GPa, which is 19% of its highest stress, by a soft phonon at q = (0.5, -0.5, 0). Beyond that the crystal would leave this path. It may fail there, or turn into a less symmetric form that carries more, which wasn't followed. In r²SCAN there is no peak. The stress hadn't clearly fallen at a strain of 30.0%, where the path was ended. Its highest was 348.1 GPa. In PBEsol there is no peak. The stress hadn't clearly fallen at a strain of 30.0%, where the path was ended. Its highest was 344.7 GPa. In RPBE there is no peak. The stress hadn't clearly fallen at a strain of 30.0%, where the path was ended. Its highest was 317.1 GPa."}, {"member": "shear on (0 0 1) along [0 1 0]", "note": "In r²SCAN the path becomes unstable at about 24.1% strain and 20.0 GPa, which is 94% of its highest stress, by a soft phonon at q = (0.5, 0.5, 0). Beyond that the crystal would leave this path. It may fail there, or turn into a less symmetric form that carries more, which wasn't followed.", "r2SCAN": 21.3, "PBEsol": 19.5, "RPBE": 17.7}, {"member": "shear on (0 0 1) along [1 1 0]", "note": "In r²SCAN the path becomes unstable at about 20.5% strain and 18.2 GPa, which is 97% of its highest stress, by a soft phonon at q = (0.5, -0.5, 0). Beyond that the crystal would leave this path. It may fail there, or turn into a less symmetric form that carries more, which wasn't followed.", "r2SCAN": 18.8, "PBEsol": 17.6, "RPBE": 15.9}, {"member": "shear on (0 1 0) along [1 0 0]", "r2SCAN": 26.3, "PBEsol": 25.0, "RPBE": 22.5}, {"member": "shear on (1 1 0) along [1 -1 0]", "note": "In r²SCAN the path becomes unstable at about 18.1% strain and 12.4 GPa, which is 97% of its highest stress, by a soft phonon at q = (0.5, -0.5, 0). Beyond that the crystal would leave this path. It may fail there, or turn into a less symmetric form that carries more, which wasn't followed.", "r2SCAN": 12.8, "PBEsol": 11.5, "RPBE": 10.8}, {"member": "shear on (1 1 0) along [1 -1 1]", "r2SCAN": 16.6, "PBEsol": 14.9, "RPBE": 13.8}, {"member": "uniaxial strain normal to (0 0 1)", "note": "In r²SCAN the path becomes unstable at about 16.6% strain and 29.4 GPa, which is 91% of its highest stress, by a soft phonon at q = (0.5, 0.5, 0). Beyond that the crystal would leave this path. It may fail there, or turn into a less symmetric form that carries more, which wasn't followed.", "r2SCAN": 32.1, "PBEsol": 31.0, "RPBE": 27.8}, {"member": "uniaxial strain normal to (1 0 0)", "note": "In r²SCAN the path becomes unstable at about 17.9% strain and 29.9 GPa, which is 93% of its highest stress, by a soft phonon at q = (0, 0, 1). Beyond that the crystal would leave this path. It may fail there, or turn into a less symmetric form that carries more, which wasn't followed.", "r2SCAN": 32.1, "PBEsol": 29.5, "RPBE": 27.0}, {"member": "uniaxial strain normal to (1 1 0)", "r2SCAN": 28.3, "PBEsol": 27.2, "RPBE": 24.4}, {"member": "biaxial tension in (0 0 1)", "r2SCAN": 23.5, "PBEsol": 22.3, "RPBE": 20.6}, {"member": "biaxial tension in (1 0 0)", "note": "In r²SCAN the path becomes unstable at about 9.6% strain and 17.0 GPa, which is 96% of its highest stress, by a soft phonon at q = (0.5, 0.5, 0). Beyond that the crystal would leave this path. It may fail there, or turn into a less symmetric form that carries more, which wasn't followed.", "r2SCAN": 17.8, "PBEsol": 16.3, "RPBE": 15.1}, {"member": "biaxial tension in (1 1 0)", "note": "In r²SCAN the path becomes unstable at about 13.5% strain and 23.9 GPa, which is 95% of its highest stress, by a soft phonon at q = (0.5, -0.5, 0). Beyond that the crystal would leave this path. It may fail there, or turn into a less symmetric form that carries more, which wasn't followed.", "r2SCAN": 25.1, "PBEsol": 24.5, "RPBE": 21.9}, {"member": "hydrostatic tension", "r2SCAN": 23.4, "PBEsol": 22.8, "RPBE": 20.5}], "agreement": {"margin": 0.2, "all methods": {"on_each_member's_sign": {"agree": 19, "disagree": 0}, "on_each_pair's_order": {"agree": 160, "disagree": 6, "too_close_to_tell": 5}}, "PBEsol against r2SCAN": {"on_each_member's_sign": {"agree": 19, "disagree": 0}, "on_each_pair's_order": {"agree": 160, "disagree": 6, "too_close_to_tell": 5}, "mean_difference": -1.48, "mean_absolute_difference_as_percent_of_the_mean_size": 6.0, "mean_absolute_difference_in_changes_between_members_as_percent_of_their_mean_size": 9.7}, "RPBE against r2SCAN": {"on_each_member's_sign": {"agree": 19, "disagree": 0}, "on_each_pair's_order": {"agree": 163, "disagree": 0, "too_close_to_tell": 8}, "mean_difference": -3.49, "mean_absolute_difference_as_percent_of_the_mean_size": 14.1, "mean_absolute_difference_in_changes_between_members_as_percent_of_their_mean_size": 12.5}}}, {"quantity": "the strain at the peak, in per cent", "methods_and_checks": [{"for": ["tension along [0 0 1]", "tension along [1 0 0]", "tension along [1 0 1]", "tension along [1 1 0]", "tension along [1 1 1]"], "about": "The ideal strength is the first peak of the true stress against the engineering strain, along a path that keeps the cell's periodicity and the symmetry that the load leaves. It is an upper bound for a crystal with no defects, and real ones usually fail far below it. Each functional followed its own path in VASP 6.6.1 (a patched build). On the cases calculated so far, the main method missed its check against published measurements, most of them taken from abstracts or at second hand: the limit in tension should be at least the strength of the best whiskers, nanowires and sheets, and was 2.4 times that at the median of 31 axes. But it was over 10% below in 5, mostly fcc metals along [1 1 0], whose measurements are themselves doubtful. Over all, the order was right in 84% of the pairs whose measurements differ by over 30%."}, {"for": ["compression along [0 0 1]", "compression along [1 0 0]", "compression along [1 1 0]", "uniaxial strain normal to (0 0 1)", "uniaxial strain normal to (1 0 0)", "uniaxial strain normal to (1 1 0)", "biaxial tension in (0 0 1)", "biaxial tension in (1 0 0)", "biaxial tension in (1 1 0)", "hydrostatic tension"], "about": "The ideal strength is the first peak of the true stress against the engineering strain, along a path that keeps the cell's periodicity and the symmetry that the load leaves. It is an upper bound for a crystal with no defects, and real ones usually fail far below it. Each functional followed its own path in VASP 6.6.1 (a patched build). Values of this sort haven't been checked against measurements."}, {"for": ["shear on (0 0 1) along [0 1 0]", "shear on (0 0 1) along [1 1 0]", "shear on (0 1 0) along [1 0 0]", "shear on (1 1 0) along [1 -1 0]", "shear on (1 1 0) along [1 -1 1]"], "about": "The ideal strength is the first peak of the true stress against the engineering strain, along a path that keeps the cell's periodicity and the symmetry that the load leaves. It is an upper bound for a crystal with no defects, and real ones usually fail far below it. Each functional followed its own path in VASP 6.6.1 (a patched build). On the cases calculated so far, the main method missed its check against published measurements, most of them taken from abstracts or at second hand: a crystal's lowest limit in shear differed from the stress at an indenter's first pop-in by 38% (1.9 GPa) at the median of 22 crystals, and was the higher in 12, and the order was right in 83% of the pairs whose measurements differ by over 30%."}], "members": [{"member": "tension along [0 0 1]", "note": "In r²SCAN the path becomes unstable at about 16.3% strain and 29.5 GPa, which is 90% of its highest stress, by a soft phonon at q = (0.5, 0.5, 0). Beyond that the crystal would leave this path. It may fail there, or turn into a less symmetric form that carries more, which wasn't followed.", "r2SCAN": 25.0, "PBEsol": 25.0, "RPBE": 25.0}, {"member": "tension along [1 0 0]", "note": "In r²SCAN the path becomes unstable at about 14.5% strain and 24.4 GPa, which is 98% of its highest stress, by a soft phonon at q = (0.5, 0.5, 0). Beyond that the crystal would leave this path. It may fail there, or turn into a less symmetric form that carries more, which wasn't followed.", "r2SCAN": 15.7, "PBEsol": 14.5, "RPBE": 14.6}, {"member": "tension along [1 0 1]", "r2SCAN": 17.5, "PBEsol": 16.5, "RPBE": 16.5}, {"member": "tension along [1 1 0]", "r2SCAN": 20.0, "PBEsol": 20.0, "RPBE": 20.0}, {"member": "tension along [1 1 1]", "note": "In r²SCAN the path becomes unstable at about 14.3% strain and 22.7 GPa, which is 96% of its highest stress, by a soft phonon at q = (0.5, -0.5, 0). Beyond that the crystal would leave this path. It may fail there, or turn into a less symmetric form that carries more, which wasn't followed.", "r2SCAN": 20.0, "PBEsol": 20.0, "RPBE": 22.5}, {"member": "compression along [0 0 1]", "r2SCAN": 14.0, "PBEsol": 14.0, "RPBE": 14.0}, {"member": "compression along [1 0 0]", "note": "In r²SCAN the path becomes unstable at about 11.2% strain and 23.2 GPa, which is 97% of its highest stress, by a soft phonon at q = (0.5, 0.5, 0). Beyond that the crystal would leave this path. It may fail there, or turn into a less symmetric form that carries more, which wasn't followed.", "r2SCAN": 12.0, "PBEsol": 12.0, "RPBE": 12.0}, {"member": "compression along [1 1 0]", "note": "In r²SCAN the path becomes unstable at about 12.3% strain and 67.0 GPa, which is 19% of its highest stress, by a soft phonon at q = (0.5, -0.5, 0). Beyond that the crystal would leave this path. It may fail there, or turn into a less symmetric form that carries more, which wasn't followed. In r²SCAN there is no peak. The stress hadn't clearly fallen at a strain of 30.0%, where the path was ended. Its highest was 348.1 GPa. In PBEsol there is no peak. The stress hadn't clearly fallen at a strain of 30.0%, where the path was ended. Its highest was 344.7 GPa. In RPBE there is no peak. The stress hadn't clearly fallen at a strain of 30.0%, where the path was ended. Its highest was 317.1 GPa."}, {"member": "shear on (0 0 1) along [0 1 0]", "note": "In r²SCAN the path becomes unstable at about 24.1% strain and 20.0 GPa, which is 94% of its highest stress, by a soft phonon at q = (0.5, 0.5, 0). Beyond that the crystal would leave this path. It may fail there, or turn into a less symmetric form that carries more, which wasn't followed.", "r2SCAN": 31.5, "PBEsol": 31.5, "RPBE": 31.5}, {"member": "shear on (0 0 1) along [1 1 0]", "note": "In r²SCAN the path becomes unstable at about 20.5% strain and 18.2 GPa, which is 97% of its highest stress, by a soft phonon at q = (0.5, -0.5, 0). Beyond that the crystal would leave this path. It may fail there, or turn into a less symmetric form that carries more, which wasn't followed.", "r2SCAN": 24.5, "PBEsol": 24.5, "RPBE": 24.5}, {"member": "shear on (0 1 0) along [1 0 0]", "r2SCAN": 26.3, "PBEsol": 26.0, "RPBE": 25.8}, {"member": "shear on (1 1 0) along [1 -1 0]", "note": "In r²SCAN the path becomes unstable at about 18.1% strain and 12.4 GPa, which is 97% of its highest stress, by a soft phonon at q = (0.5, -0.5, 0). Beyond that the crystal would leave this path. It may fail there, or turn into a less symmetric form that carries more, which wasn't followed.", "r2SCAN": 20.2, "PBEsol": 19.0, "RPBE": 19.1}, {"member": "shear on (1 1 0) along [1 -1 1]", "r2SCAN": 23.3, "PBEsol": 21.0, "RPBE": 22.5}, {"member": "uniaxial strain normal to (0 0 1)", "note": "In r²SCAN the path becomes unstable at about 16.6% strain and 29.4 GPa, which is 91% of its highest stress, by a soft phonon at q = (0.5, 0.5, 0). Beyond that the crystal would leave this path. It may fail there, or turn into a less symmetric form that carries more, which wasn't followed.", "r2SCAN": 24.0, "PBEsol": 24.0, "RPBE": 24.0}, {"member": "uniaxial strain normal to (1 0 0)", "note": "In r²SCAN the path becomes unstable at about 17.9% strain and 29.9 GPa, which is 93% of its highest stress, by a soft phonon at q = (0, 0, 1). Beyond that the crystal would leave this path. It may fail there, or turn into a less symmetric form that carries more, which wasn't followed.", "r2SCAN": 24.0, "PBEsol": 24.0, "RPBE": 24.0}, {"member": "uniaxial strain normal to (1 1 0)", "r2SCAN": 21.0, "PBEsol": 21.0, "RPBE": 21.0}, {"member": "biaxial tension in (0 0 1)", "r2SCAN": 14.0, "PBEsol": 13.3, "RPBE": 14.0}, {"member": "biaxial tension in (1 0 0)", "note": "In r²SCAN the path becomes unstable at about 9.6% strain and 17.0 GPa, which is 96% of its highest stress, by a soft phonon at q = (0.5, 0.5, 0). Beyond that the crystal would leave this path. It may fail there, or turn into a less symmetric form that carries more, which wasn't followed.", "r2SCAN": 11.0, "PBEsol": 11.0, "RPBE": 11.0}, {"member": "biaxial tension in (1 1 0)", "note": "In r²SCAN the path becomes unstable at about 13.5% strain and 23.9 GPa, which is 95% of its highest stress, by a soft phonon at q = (0.5, -0.5, 0). Beyond that the crystal would leave this path. It may fail there, or turn into a less symmetric form that carries more, which wasn't followed.", "r2SCAN": 18.0, "PBEsol": 18.0, "RPBE": 18.0}, {"member": "hydrostatic tension", "r2SCAN": 16.0, "PBEsol": 16.0, "RPBE": 16.0}], "agreement": {"margin": 2.0, "all methods": {"on_each_member's_sign": {"agree": 19, "disagree": 0}, "on_each_pair's_order": {"agree": 128, "disagree": 0, "too_close_to_tell": 43}}, "PBEsol against r2SCAN": {"on_each_member's_sign": {"agree": 19, "disagree": 0}, "on_each_pair's_order": {"agree": 131, "disagree": 0, "too_close_to_tell": 40}, "mean_difference": -0.353, "mean_absolute_difference_as_percent_of_the_mean_size": 1.8, "mean_absolute_difference_in_changes_between_members_as_percent_of_their_mean_size": 9.2}, "RPBE against r2SCAN": {"on_each_member's_sign": {"agree": 19, "disagree": 0}, "on_each_pair's_order": {"agree": 130, "disagree": 0, "too_close_to_tell": 41}, "mean_difference": -0.105, "mean_absolute_difference_as_percent_of_the_mean_size": 1.9, "mean_absolute_difference_in_changes_between_members_as_percent_of_their_mean_size": 10.4}}}]}